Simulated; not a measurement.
{"formula": "Lu6IrO12", "space_group": "R-3", "property": "magnetic ground state among collinear orders", "method": {"name": "r²SCAN", "program": "dft", "known_error": "On insulators without a U in our tests, it told rightly whether a magnet has a net moment or is an antiferromagnet in 124 of 135, missed measured ordered moments by 0.4 μB on average, and gave an order to 9 of 22 that really have none."}, "notes": ["The moments are spins alone, and a site's is that within a sphere whose radius is about 0.4 of its atom's shortest bond. That holds only a third to three quarters of a 4d or 5d ion's spin.", "A label such as O2 counts that element's sites, in the structure's order.", "The values with spin–orbit coupling rest on a further run, with no atom moved and the spins started along c. All the others leave it out.", "With spin–orbit coupling a gap in r²SCAN is usually too narrow, so it needn't be nearer the real one than the gap without.", "The magnetic orders were compared without spin–orbit coupling, which is strong on Ir, and can change which is lowest."], "caution": "Some of these results are doubtful; see the notes after them.", "structure": {"cell": {"a": 9.591, "c": 9.106}, "sites": [["Lu", "18f", 0.0408, 0.2541, 0.6432], ["Ir", "3a", 0, 0, 0], ["O", "18f", 0.0311, 0.2216, 0.3989], ["O", "18f", 0.0381, 0.1879, 0.8872]], "relaxed_in": "r²SCAN", "starting_structure": "a guess, made by putting other elements into another crystal's structure, and relaxing or resizing it with learned potentials"}, "values": {"magnetic_order": "antiferromagnetic", "kind_of_order_is_decided_in_this_method": true, "net_moment_μB_per_formula_unit": 0.0, "site_moments_μB": {"Ir": [1.2, -1.2], "O2": [0.16, -0.16]}, "with_spin_orbit": {"sizes_of_spin_moments_μB": {"Ir": 1.12, "O": {"from": 0.0, "to": 0.15}}}, "without_it_on_the_same_k_points": {"sizes_of_spin_moments_μB": {"Ir": 1.2, "O": {"from": 0.0, "to": 0.16}}}, "list_of_orders": [{"order": "the ground state's order (spins opposed in 1/3 of the Ir–Ir pairs at 6.31 Å)", "energy_meV_per_magnetic_atom": -4.5}, {"order": "spins opposed in 2/3 of the Ir–Ir pairs at 6.31 Å", "energy_meV_per_magnetic_atom": -3.1}, {"order": "spins opposed in all of the Ir–Ir pairs at 6.31 Å", "energy_meV_per_magnetic_atom": -2.3}, {"order": "parallel spins", "energy_meV_per_magnetic_atom": 0}]}, "ground_state": {"method": "r²SCAN", "program": "dft", "energy_above_hull_meV_per_atom": 0}, "notes_on_the_results": {"notes": ["By their coarse meshes of k-points, the list's energies can be several meV off.", "Spins are opposed in 1/3 of the Ir–Ir pairs at 6.31 Å and in 2/3 at 8.22 Å. The spins form alternating (101) layers, 6.1 Å apart.", "This is the lowest state found from five collinear starts. The list's distances and energies, per Ir, are from rougher runs with fewer k-points, on the structure relaxed from parallel spins. With the full k-points, and relaxed only where that promised a gain, this state lies 4.5 meV per Ir below parallel spins. Relaxing this order promised next to no gain, so its structure is the one to which the parallel start relaxed. The list leaves out the state without moments, which lies at +797.", "The ground state's band edges weren't searched for again with spin–orbit coupling, so its gap with that may be too wide.", "Without a U, the gap in r²SCAN of a compound with moments on an open d shell can be several times too narrow."]}}